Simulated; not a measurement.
{"series": "Core-level shifts of the host's atoms around a guest on a site of Si next to a vacancy of O in orthorhombic Si₂N₂O", "what_changes": "the guest and the charge, and with them at times the shape or the kind of site", "about": "These values are gathered from the members' own records, and the series may have further members that aren't given here. A pair of members is compared in the methods that have both. The methods disagree on it if two put it in opposite orders, each by more than any stated margin, and it's otherwise too close to tell if one is within that margin. Signs are counted likewise. A percentage is null where the mean size is within the margin. Agreement between methods doesn't show that they're right.", "quantities": [{"quantity": "the N 1s shift of any N that is bonded to H, or else of the defect's own N, or else of the one whose bonds it changes most, or if our count of bonds finds none, of the one within 5.5 Å that has the largest initial-state shift, against its own site in the perfect crystal (or, if it's on none, the mean of the sites), in eV", "methods_and_checks": ["Each is a ΔSCF shift in VASP, with a whole core hole, on r²SCAN's structure in a cell of 160 sites, and is positive for a higher binding energy. A small v is a vacancy. This method missed its lab check: r²SCAN's shifts of hosts' atoms were a mean 56% off those measured for the same bonds at surfaces, at interfaces and in films, mostly too large at charged defects and too small at neutral ones, and its shifts of guests were 89% off. That of Si–H in silicon had the wrong sign, and no metal's line was checked."], "members": [{"member": "Al_Si–v_O(+1)", "note": "The N is on or near a site of its own, 1.7 Å from the nearest part of the defect, and has 2 Si at 1.70 to 1.71 Å and 1 Al at 1.75 Å.", "r²SCAN": 0.16, "HSE06": 0.15, "PBEsol": 0.15}, {"member": "Al_Si–v_O(-1)", "note": "The N is on or near a site of its own, 1.9 Å from the nearest part of the defect, and has 2 Si at 1.69 Å and 1 Al at 1.85 Å.", "r²SCAN": -1.57, "HSE06": -1.58, "PBEsol": -1.51}, {"member": "B_Si–v_O(+1)", "note": "The N is on or near a site of its own, 1.5 Å from the nearest part of the defect, and has 1 B at 1.47 Å and 2 Si at 1.74 to 1.75 Å.", "r²SCAN": 0.69, "HSE06": 0.69, "PBEsol": 0.67}, {"member": "B_Si–v_O(-1)", "note": "The N is on or near a site of its own, 1.5 Å from the nearest part of the defect, and has 1 B at 1.50 Å and 2 Si at 1.73 Å.", "r²SCAN": -0.6, "HSE06": -0.59, "PBEsol": -0.6}], "agreement": {"margin": 0.1, "all methods": {"on_each_member's_sign": {"agree": 4, "disagree": 0}, "on_each_pair's_order": {"agree": 6, "disagree": 0}}, "HSE06 against r²SCAN": {"on_each_member's_sign": {"agree": 4, "disagree": 0}, "on_each_pair's_order": {"agree": 6, "disagree": 0}, "mean_difference": -0.0025, "mean_absolute_difference_as_percent_of_the_mean_size": 1.0, "mean_absolute_difference_in_changes_between_members_as_percent_of_their_mean_size": 0.9}, "PBEsol against r²SCAN": {"on_each_member's_sign": {"agree": 4, "disagree": 0}, "on_each_pair's_order": {"agree": 6, "disagree": 0}, "mean_difference": 0.0075, "mean_absolute_difference_as_percent_of_the_mean_size": 3.0, "mean_absolute_difference_in_changes_between_members_as_percent_of_their_mean_size": 3.3}}}, {"quantity": "the Si 2p shift of the defect's own Si, or else of the one whose bonds it changes most, or if our count of bonds finds none, of the one within 5.5 Å that has the largest initial-state shift, against its own site in the perfect crystal (or, if it's on none, the mean of the sites), in eV", "methods_and_checks": ["Each is a ΔSCF shift in VASP, with a whole core hole, on r²SCAN's structure in a cell of 160 sites, and is positive for a higher binding energy. A small v is a vacancy. This method missed its lab check: r²SCAN's shifts of hosts' atoms were a mean 56% off those measured for the same bonds at surfaces, at interfaces and in films, mostly too large at charged defects and too small at neutral ones, and its shifts of guests were 89% off. That of Si–H in silicon had the wrong sign, and no metal's line was checked. In our tests on a few gas molecules, the frozen core of this PAW file for Si made Si 2p shifts about 10% larger than all-electron ΔSCF's in PySCF with bonds to F or Cl, and about 20% with bonds to O."], "members": [{"member": "Al_Si–v_O(+1)", "note": "The Si is on or near a site of its own, 2.2 Å from the nearest part of the defect, and has 3 N at 1.65 Å.", "r²SCAN": 1.24, "HSE06": 1.39, "PBEsol": 1.21}, {"member": "Al_Si–v_O(-1)", "note": "The Si is on or near a site of its own, 1.4 Å from the nearest part of the defect, and has 3 N at 1.78 to 1.79 Å.", "r²SCAN": -1.65, "HSE06": -1.6, "PBEsol": -1.5}, {"member": "B_Si–v_O(+1)", "note": "The Si is on or near a site of its own, 2.2 Å from the nearest part of the defect, and has 3 N at 1.65 Å.", "r²SCAN": 1.19, "HSE06": 1.33, "PBEsol": 1.17}, {"member": "B_Si–v_O(-1)", "note": "The Si is on or near a site of its own, 1.3 Å from the nearest part of the defect, and has 3 N at 1.84 to 1.86 Å.", "r²SCAN": -2.76, "HSE06": -2.73, "PBEsol": -2.52}], "agreement": {"margin": 0.1, "all methods": {"on_each_member's_sign": {"agree": 4, "disagree": 0}, "on_each_pair's_order": {"agree": 5, "disagree": 0, "too_close_to_tell": 1}}, "HSE06 against r²SCAN": {"on_each_member's_sign": {"agree": 4, "disagree": 0}, "on_each_pair's_order": {"agree": 5, "disagree": 0, "too_close_to_tell": 1}, "mean_difference": 0.0925, "mean_absolute_difference_as_percent_of_the_mean_size": 5.4, "mean_absolute_difference_in_changes_between_members_as_percent_of_their_mean_size": 3.0}, "PBEsol against r²SCAN": {"on_each_member's_sign": {"agree": 4, "disagree": 0}, "on_each_pair's_order": {"agree": 5, "disagree": 0, "too_close_to_tell": 1}, "mean_difference": 0.085, "mean_absolute_difference_as_percent_of_the_mean_size": 6.4, "mean_absolute_difference_in_changes_between_members_as_percent_of_their_mean_size": 6.6}}}]}